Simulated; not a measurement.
{"material": "Fm-3m Fe₃Si(111) on P6₃/mmc InSe(0001)", "family": "metals on semiconductors and insulators", "design": {"substrate": "InSe", "film": "Fe3Si", "fit": 1}, "method": "One abrupt interface between two stoichiometric slabs in vacuum, at 0 K, with the film strained to the substrate. Indices are on the axes of each space group's standard setting. Each crystal was relaxed beforehand in r²SCAN+rVV10 in VASP. The learned potential PET-MAD ranked its faces and endings, and with D3 chose the arrangement, and but for magnetic metals and some other magnets set the film's thinning and inner displacements and each slab's far face, which DFT holds as they are. r²SCAN+rVV10 in our DFT code (PAW, 480 eV, dipole correction) relaxed up to 6 Å on each side of the interface, and the same atoms of each slab alone, for up to three pairs of endings. The values are those of the pair with the highest work of separation less the cost of its two cuts, which is the potential's less what the bare slabs gain in DFT. Band edges are those of the unstrained bulk crystals in HSE06, plus any spin–orbit shift from r²SCAN in VASP, lined up by the atoms' potentials in each slab's middle, and followed to the interface along any field there.", "check_against_measurements": {"summary": "The barriers were compared with published measurements on 249 pairs, whatever face was measured and with a pair's two barriers related by its measured gap, and were 0.45 eV off for electrons and 0.53 for holes (root mean square), with the largest misses on wide gaps. Their differences between two substrates under one metal beat predicting none, though for electrons only narrowly without the gaps of over 5 eV, but those between two metals on one substrate didn't: they were 0.44 eV off against 0.38, though 70% of those measured at 0.2 eV or more had the right sign. The works were compared with those of 62 pairs, mostly from liquid drops on ceramics or glass and then raised by 28% (the median by which the solid metals' calculated surface energies exceed their liquids' measured surface tensions), and were 0.76 J/m² too high on average, most of all on nitrides, SiC and diamond, and their differences were worse than predicting none (1.04 against 0.54 J/m²). The dipole is unchecked. Where two metals' barriers were calculated to differ by 0.65 eV or more, the measured difference was typically a third of that, so a ranking of metals is the calculation's, and may not hold in real contacts. The 25 electron barriers that were calculated at 0.6 eV or less, with 1.5 eV or more for holes, were 0.5 eV too low on average. About a fifth of the library was added after this comparison: most of its magnets, ordered alloys and semimetals, every crystal of over 24 atoms, and those with Pr, Nd or a noble gas. Eleven electron barriers with those metals, seven of them Cr's, were then 0.77 eV off, or 0.43 without Cr on BN, which was 2.2 eV too low. Three more were stopped unfinished.", "properties": {"electron barrier": {"bar": "missed, with an error in a change of substrate of 0.63 eV, against a bar of 0.40 and 1.31 for predicting no change", "least_change_taken_as_resolved": "0.65 eV"}, "hole barrier": {"bar": "missed, with an error in a change of substrate of 0.80 eV, against a bar of 0.40 and 1.71 for predicting no change", "least_change_taken_as_resolved": "0.8 eV"}}, "failed": {"a barrier's change between two metals on one substrate": "an error of 0.44 eV, against a bar of 0.40 and 0.38 for predicting no change", "work of separation": "an error in a change of 1.04 J/m², against a bar of 0.45 and 0.54 for predicting no change"}}, "known_limit": "Against measurements of liquid metals on crystals with a gap, this method's works of separation did worse than predicting no change. They are those of ideal, clean faces, and can be many times the measured ones, above all on diamond, SiC and nitrides.", "warnings": ["r²SCAN often makes a magnetic metal's moments too large, as it may Fe₃Si's.", "Nothing tests whether the two crystals would react, or whether this interface could be grown. Other faces, endings or oxygen contents can give very different values."], "caution": "Some of these results are doubtful; see the notes after them.", "substrate": {"formula": "InSe", "space_group": "P6_3/mmc", "lattice_lengths_A": [4.026, 4.026, 16.911], "face": "(0001)", "cells_in_the_ending": 1, "outer_planes_before_relaxing": "Se, In at 1.3 Å", "hse06_gap_eV": 1.12, "r2scan_rvv10_gap_without_spin_orbit_coupling_eV": 0.81, "spin_orbit_coupling_included": true, "bare_ionisation_energy_eV": 5.69, "bare_electron_affinity_eV": 4.57}, "film": {"formula": "Fe3Si", "space_group": "Fm-3m", "lattice_lengths_A": [5.609, 5.609, 5.609], "face": "(111)", "cells_in_the_ending": 1, "outer_planes_before_relaxing": "Fe, Fe at 0.8 Å, Si at 1.6 Å, Fe at 2.4 Å", "note": "The lattice lengths are the unstrained crystal's, and the bare levels the strained film's.", "bare_work_function_eV": 4.35}, "fit": "1 cell of Fe₃Si(111) on 1 of InSe(0001), with [01-1] along [11-20], in 14.0 Å² and 28 atoms; the film is strained by +1.5% and +1.5% in the plane and −1.7% along its normal", "values": {"electron_barrier_eV": 0.96, "hole_barrier_eV": 0.16, "work_of_separation_J_per_m2": 1.88, "shortest_distance_across_A": 2.37, "interface_dipole_eV": -1.19}, "standard_errors": {"electron_barrier_eV": 0.2, "hole_barrier_eV": 0.2, "interface_dipole_eV": 0.2}, "definitions": {"electron_barrier_eV": "The substrate's conduction edge less the Fermi level.", "hole_barrier_eV": "The Fermi level less the substrate's valence edge.", "work_of_separation_J_per_m2": "The energy to part the interface into two relaxed slabs, with the film still strained.", "shortest_distance_across_A": "The shortest distance between an atom of the substrate and one of the film.", "interface_dipole_eV": "How far joining raises the film's levels against the substrate's, from where a common vacuum level puts them.", "standard_errors": "Rough allowances for tied endings, a field in a slab, charge in r²SCAN's bands or a semimetal's gap on the k-mesh. They aren't statistical, and leave out the method's own error."}, "search": ["the learned potential PET-MAD, with D3's dispersion, relaxed 48 placings of 3 pairs of endings, and has a work of separation of 2.30 J/m² for this one", "InSe ends, before relaxing and in one cell of its face, in Se, In at 1.3 Å", "Fe₃Si ends, before relaxing and in one cell of its face, in Fe, Fe at 0.8 Å, Si at 1.6 Å, Fe at 2.4 Å", "the potential has no spin, and was given Cr in place of Fe", "in the search, magnetic Fe₃Si kept its bulk's structure throughout"], "other_endings": ["in the same DFT with Fe₃Si ending in Fe, Fe at 0.8 Å, Fe at 1.6 Å, Si at 2.4 Å, which ranks 0.76 J/m² behind: electron barrier 0.13 eV, hole barrier 0.99 eV, dipole −0.88 eV and work of separation 0.96 J/m² (its joined cell's furthest atom, of Se, moved 0.72 Å; less sure, for charge in r²SCAN's own bands)"], "bonding": "shortest distance across 2.37 Å (Fe–Se, the film's atom first); contacts within 1.17 times their covalent radii and 0.7 Å of both atoms' shortest: Fe–Se 28.5 per nm² at 2.37–2.77 Å", "magnetism": ["bulk Fe₃Si is ferromagnetic, with 2.1 to 2.6 µB on Fe and 6.5 µB for each formula unit, which came lowest from 10 collinear starts in VASP's r²SCAN before it was relaxed, by 89 meV for each magnetic atom; longer and non-collinear orders weren't tried, and the real crystal's may differ", "in our DFT code's spheres, which differ from VASP's, its magnetic atoms nearest the interface have 2.3 to 3.0 µB on Fe, against 2.2 to 2.9 µB on Fe at the bare face; inside the slab they have 2.3 to 2.6 µB on Fe", "with spins started as in the bulk, the joined cell has 28.7 µB, and its parts 28.1"], "moments_of_the_structures_atoms_bohr_magnetons": [-0.0, -0.0, 0.0, -0.0, -0.0, 0.0, 0.0, 0.0, 0.0, -0.0, 0.01, 0.03, 2.84, -0.09, 2.43, 2.69, 2.14, -0.09, 2.21, 2.65, 2.27, -0.08, 2.12, 2.65, 2.27, -0.09, 2.31, 3.01], "structure": {"cell_A": [[4.026, 0.0, 0.0], [-2.013, 3.486, 0.0], [0.0, 0.0, 50.4]], "symbols": "Se In In Se Se In In Se Se In In Se Fe Si Fe Fe Fe Si Fe Fe Fe Si Fe Fe Fe Si Fe Fe", "substrate_atoms": 12, "positions_from_the_learned_potential_A": [[0.01, 2.33, 7.29], [2.02, 1.17, 8.56], [2.01, 1.16, 11.35], [0.0, 2.32, 12.62], [2.01, 1.16, 15.75], [0.0, 2.32, 17.02], [0.0, 2.32, 19.81], [2.01, 1.16, 21.08], [0.0, 2.32, 24.21], [2.01, 1.16, 25.51], [3.99, 0.01, 27.71], [-0.03, 2.35, 29.64], [1.98, 1.19, 43.11], [4.0, 0.03, 42.32], [-0.03, 2.35, 41.52], [1.98, 1.19, 40.72], [4.0, 0.03, 39.93], [-0.03, 2.35, 39.13], [1.98, 1.19, 38.34], [4.0, 0.03, 37.54], [-0.03, 2.35, 36.74], [1.98, 1.19, 35.95], [4.0, 0.03, 35.15], [-0.03, 2.35, 34.36], [1.98, 1.19, 33.56], [4.0, 0.03, 32.76], [-0.03, 2.35, 31.97], [1.98, 1.19, 31.17]], "relaxed_positions_A": [[0.01, 2.33, 7.29], [2.02, 1.17, 8.56], [2.01, 1.16, 11.35], [0.0, 2.32, 12.62], [2.01, 1.16, 15.75], [0.0, 2.32, 17.02], [0.0, 2.32, 19.81], [2.01, 1.16, 21.08], [0.0, 2.32, 24.21], [2.01, 1.16, 25.53], [4.01, 0.01, 27.74], [-0.03, 2.34, 29.58], [1.99, 1.19, 43.12], [4.0, 0.02, 42.32], [-0.03, 2.35, 41.53], [1.99, 1.19, 40.73], [4.0, 0.02, 39.93], [-0.03, 2.35, 39.14], [1.99, 1.19, 38.34], [4.0, 0.02, 37.55], [-0.03, 2.35, 36.75], [1.99, 1.19, 35.9], [4.0, 0.02, 35.13], [-0.03, 2.35, 34.35], [1.99, 1.18, 33.45], [4.0, 0.02, 32.75], [-0.03, 2.34, 31.95], [1.99, 1.18, 31.08]], "largest_force_eV_per_A": 0.079}, "notes_on_the_results": {"warnings": ["The Fermi level has reached r²SCAN's own valence band, whose carriers hold it back, so the barriers are less sure. The edges are read just behind the relaxed atoms.", "The joined cell has rearranged, moving an atom of In in InSe by 2.4 Å, and another search could end elsewhere."]}, "run_times": ["structure search with the learned potential PET-MAD and D3 (28 atoms): 105 s on 16 vCPUs (AMD EPYC).", "r²SCAN+rVV10 potentials and edges of a bulk crystal in our DFT code (8 atoms): 8 s on 16 vCPUs (Intel Xeon).", "HSE06 band edges of a bulk crystal in our DFT code (8 atoms): 14 s on 16 vCPUs (Intel Xeon).", "r²SCAN+rVV10 relaxation of a slab in our DFT code, 5 runs (12 to 28 atoms): 39 to 794 s each on 16 vCPUs (AMD EPYC, Intel Xeon).", "r²SCAN+rVV10 single point of a slab in our DFT code, 5 runs (12 to 28 atoms): 26 to 374 s each on 16 vCPUs (AMD EPYC, Intel Xeon)."]}